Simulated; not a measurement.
{"material": "amorphous Si₅₅La₂₅Sr₂₀ oxynitride with 19% N", "family": "silicate, aluminate and oxynitride glasses", "design": {"Al": 0, "Mg": 0, "Sr": 20, "La": 25, "Y": 0, "Sc": 0, "Ta": 0, "Ti": 0, "nitrogen": 19}, "nominal_atomic_percent": {"Si": 21.74, "La": 9.88, "Sr": 7.91, "O": 48.98, "N": 11.49}, "method": "One small cell of this glass, which a learned potential quenched from the melt. r²SCAN in the DFT code relaxed the atoms without spin, in a cell whose volume the potential had set, and HSE06 was run on the result. A gap lies between a cell's highest filled and lowest empty levels at Γ, so tail and defect states count. The formation energy is from the elements' crystals and O₂ and N₂ molecules, with no correction. The quench is many orders of magnitude faster than any real melt's, and the glass has no hydrogen or pores, so a deposited film may be denser or lighter. This composition may crystallise, unmix or lose nitrogen when it is really melted.", "check_against_measurements": "None of these values has been checked against measurements.", "atoms_in_the_cell": {"La": 7, "N": 9, "O": 38, "Si": 17, "Sr": 7}, "shows_crystalline_order": false, "formation_energy_ev_per_atom": -2.831, "r2scan_gap_ev": 3.128, "hse06_gap_ev": 4.129, "relaxation": {"converged": true, "steps": 7, "energy_change_ev": -0.136, "largest_force_left_ev_per_angstrom": 0.028}, "structure_from_the_learned_potential": {"cubic_cell_side_angstrom": 10.45, "positions_angstrom": {"La": [[5.079, 8.724, 2.038], [1.283, 5.828, 5.884], [7.534, 3.056, 7.879], [0.797, 8.908, 0.081], [3.297, 3.17, 7.628], [3.415, 6.888, 8.89], [9.556, 9.122, 3.812]], "N": [[0.505, 0.247, 1.987], [2.987, 1.715, 1.628], [2.972, 0.594, 6.639], [5.182, 5.871, 5.104], [0.708, 2.594, 0.375], [9.522, 7.413, 1.958], [3.658, 7.488, 3.524], [7.887, 8.118, 6.598], [8.613, 1.87, 1.213]], "O": [[2.602, 1.184, 9.251], [3.133, 7.344, 6.241], [5.319, 8.657, 5.415], [2.866, 9.465, 1.475], [2.305, 9.055, 8.642], [1.449, 6.001, 2.55], [2.662, 0.225, 3.894], [6.181, 0.78, 2.398], [3.09, 3.582, 10.016], [9.775, 4.672, 1.587], [7.559, 10.187, 4.983], [8.523, 3.895, 9.776], [10.051, 0.329, 9.813], [5.332, 3.28, 4.05], [7.226, 7.924, 3.821], [7.222, 4.182, 1.691], [2.391, 5.318, 7.908], [4.687, 10.146, 8.694], [9.143, 2.115, 6.471], [0.987, 1.771, 5.029], [5.544, 6.391, 7.872], [6.795, 7.649, 0.847], [9.598, 6.834, 4.976], [6.586, 0.111, 10.437], [3.649, 6.854, 0.947], [10.22, 4.026, 4.788], [3.0, 4.166, 5.186], [5.572, 3.916, 6.936], [8.92, 8.321, 9.912], [0.821, 6.485, 0.101], [7.04, 0.644, 7.925], [0.664, 9.731, 5.542], [8.239, 9.681, 1.718], [3.768, 4.9, 2.806], [9.899, 6.215, 7.463], [5.537, 2.297, 9.262], [0.904, 3.388, 7.096], [7.601, 5.434, 6.34]], "Si": [[8.78, 6.698, 6.407], [10.22, 1.252, 0.717], [3.08, 10.427, 8.211], [2.232, 0.323, 2.239], [4.252, 7.379, 5.088], [2.341, 2.243, 0.131], [5.906, 0.759, 9.077], [6.993, 8.677, 5.251], [1.855, 0.38, 5.363], [5.93, 5.473, 6.594], [4.357, 4.503, 4.35], [3.102, 6.379, 2.398], [0.114, 6.16, 1.526], [7.409, 0.628, 1.371], [8.51, 3.629, 0.937], [0.02, 2.833, 5.862], [8.339, 8.15, 0.963]], "Sr": [[7.872, 5.527, 3.594], [9.355, 10.259, 7.39], [5.068, 3.146, 1.38], [0.393, 4.56, 9.2], [6.782, 8.274, 8.788], [1.309, 3.324, 2.939], [5.405, 1.003, 4.787]]}}, "structure_relaxed_by_dft": {"cubic_cell_side_angstrom": 10.45, "positions_angstrom": {"La": [[5.099, 8.711, 2.089], [1.26, 5.824, 5.878], [7.553, 3.058, 7.9], [0.85, 8.899, 0.125], [3.302, 3.18, 7.634], [3.442, 6.922, 8.855], [9.56, 9.116, 3.801]], "N": [[0.556, 0.236, 1.97], [2.982, 1.767, 1.634], [2.964, 0.636, 6.648], [5.139, 5.875, 5.117], [0.707, 2.594, 0.347], [9.494, 7.378, 1.957], [3.598, 7.498, 3.551], [7.887, 8.138, 6.566], [8.631, 1.838, 1.189]], "O": [[2.625, 1.217, 9.248], [3.135, 7.375, 6.289], [5.296, 8.684, 5.364], [2.928, 9.503, 1.477], [2.31, 9.083, 8.653], [1.42, 5.996, 2.561], [2.701, 0.233, 3.899], [6.178, 0.81, 2.378], [3.091, 3.607, 10.014], [9.775, 4.635, 1.617], [7.51, 10.186, 4.927], [8.508, 3.896, 9.8], [10.097, 0.284, 9.821], [5.319, 3.294, 4.046], [7.198, 7.866, 3.824], [7.231, 4.133, 1.721], [2.384, 5.364, 7.948], [4.698, 10.157, 8.672], [9.2, 2.099, 6.528], [0.997, 1.777, 5.021], [5.56, 6.41, 7.849], [6.772, 7.615, 0.827], [9.606, 6.818, 4.977], [6.586, 0.09, 10.438], [3.609, 6.846, 0.955], [10.178, 4.006, 4.789], [2.978, 4.151, 5.177], [5.579, 3.924, 6.954], [8.903, 8.313, 9.911], [0.795, 6.451, 0.104], [7.074, 0.638, 7.947], [0.682, 9.73, 5.525], [8.205, 9.645, 1.72], [3.751, 4.912, 2.814], [9.86, 6.217, 7.467], [5.563, 2.289, 9.272], [0.933, 3.45, 7.058], [7.595, 5.436, 6.317]], "Si": [[8.769, 6.71, 6.394], [10.244, 1.235, 0.704], [3.079, 10.449, 8.218], [2.284, 0.347, 2.242], [4.222, 7.397, 5.109], [2.346, 2.272, 0.133], [5.926, 0.749, 9.083], [6.972, 8.678, 5.218], [1.867, 0.387, 5.355], [5.928, 5.472, 6.58], [4.332, 4.504, 4.354], [3.077, 6.385, 2.412], [0.095, 6.13, 1.519], [7.413, 0.609, 1.369], [8.511, 3.606, 0.948], [0.034, 2.832, 5.862], [8.316, 8.117, 0.949]], "Sr": [[7.915, 5.49, 3.598], [9.386, 10.239, 7.425], [5.056, 3.161, 1.385], [0.37, 4.556, 9.185], [6.801, 8.268, 8.783], [1.298, 3.325, 2.948], [5.383, 1.018, 4.722]]}}, "run_times": ["a learned potential's quench at 7 K/ps in LAMMPS, 4 melts to a run, 4 runs (400 to 402 atoms): 4,209 to 4,425 s each on 4 vCPUs (AMD EPYC).", "a learned potential's quench of 6 small cells in LAMMPS (81 atoms): 283 s on 4 vCPUs (AMD EPYC).", "r²SCAN relaxation, 6 runs (76 to 81 atoms): 34 to 66 s each on 16 vCPUs (AMD EPYC, Intel Xeon).", "r²SCAN single point, 6 runs (76 to 81 atoms): 8 to 17 s each on 16 vCPUs (AMD EPYC, Intel Xeon).", "HSE06 single point, 6 runs (76 to 81 atoms): 17 to 47 s each on 16 vCPUs (Intel Xeon)."]}